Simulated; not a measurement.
{"property": "nucleation of a metal on a surface: a small cluster, flat against heaped", "metal": "Rh", "atoms": 3, "substrate": "Cu(100)", "series": ["Rh clusters on Cu(100), by the number of atoms", "Clusters of 3 atoms on Cu(100), by the metal", "Clusters of 3 Rh atoms, by the substrate"], "slab": "The slab was cut from the bulk crystal, and its lowest 32 atoms are held. Its cell has 80 atoms.", "method": "Plane-wave PAW DFT, with a dipole correction, a 3×3 k-mesh and 0.15 eV of Gaussian smearing, from which the energies are extrapolated to none. r²SCAN+rVV10 (cutoff 450 eV) chose the structures. RPBE (420 eV) and PBEsol (420 eV) relaxed those again wherever they give a value, with no wider search. Each of these has its own lattice constant. In the DFT code each final energy had a search for lower electronic states with collinear spins, which doesn't try every magnetic order. There is no spin–orbit, zero-point or thermal term, and no vibrations were calculated. The free atom is in each method's lowest state, which needn't be the real atom's.", "search": "The learned potentials PET-MAD-S v1.6.0 and PET-OMat-S v1.0.0 (with D3) relaxed 200 random, grown and altered starts, and any that split or came within 4.3 Å of its periodic image was dropped. r²SCAN+rVV10 at 450 eV on a 2×2 k-mesh shifted off Γ began to relax 6 of their low structures, and went on with 2, of which 2 had the full settings. A potential also chose some of the relaxations' steps, but every structure here ends on DFT's own forces (at most 0.06 eV/Å, or 0.08 in the other relaxed methods).", "definitions": "A cluster is heaped if an atom sits on top of others, or stands over 1.2 Å above one and clearly further from the slab, so an upright one counts. Any other is called flat, and can be tilted, puckered or even three-dimensional. Either may be a saddle. One under which a bond of the slab has parted counts apart, as reacted. Reactions, alloying and defects weren't searched for. But for their difference, the energies are of the lower of flat and heaped, and a positive binding is a gain.", "known_errors": "This method missed our own marks against measurements. In r²SCAN+rVV10, dimers' binding on metals had a median error of 47% (0.09 eV; always guessing the measured median gives 34%), too strong in 6 of 14, with the right sign in 10 of 11 changes over 0.1 eV. Lone atoms' binding, nearly all on metals, had a median error of 26% (0.53 eV; always guessing the measured median gives 15%), too strong in 21 of 26, with the right sign in 48 of 62 changes over 0.1 eV. Whether the flat cluster of six is the lower gave the observed wetting in 50 of 59 pairs, and wrongly said 'wets' in 9 and 'does not wet' in 0, while guessing that metals alone are wetted gets 50. No nitride, silica or passivated face was among these. A search of twice the effort from another seed, on 25 random pairs of this sort, ended over 0.1 eV lower for 8 of 129 structures and as much higher for 1 (by at most 1.2 eV, or 11% of that one's binding against free atoms). It found 6 forms that the first hadn't, and missed 3. With a denser mesh (and a metal one layer thicker) or a wider sheet, the binding per atom of 12 clusters of four against free atoms moved by at most 0.09 eV (2%). Heaped less flat moved by at most 0.11 eV (10% of its mean size), but for one case whose new search missed the lowest heap, by 2.0 eV.", "energies_eV": {"heaped less flat, for the whole cluster (positive if flat is lower)": {"r²SCAN+rVV10": 1.97, "RPBE": 1.52, "PBEsol": 1.92}, "binding per atom, against lone adatoms": {"r²SCAN+rVV10": 0.53, "RPBE": 0.42, "PBEsol": 0.52}, "binding of the last atom, against a lone adatom": {"r²SCAN+rVV10": 0.88, "RPBE": 0.73, "PBEsol": 0.88}, "energy per atom over the bulk metal": {"r²SCAN+rVV10": 1.17, "RPBE": 1.02, "PBEsol": 1.29}, "binding per atom, against free atoms": {"r²SCAN+rVV10": 4.62, "RPBE": 3.96, "PBEsol": 5.38}}, "agreement_on_the_sign": {"heaped less flat, for the whole cluster (positive if flat is lower)": "all 3 methods agree", "binding per atom, against lone adatoms": "all 3 methods agree"}, "structures_in_r²SCAN+rVV10": {"surface_cell_ang": [[10.07, 0.0], [0.0, 10.07]], "flat": {"shape": "a line", "raised_atoms": 0, "distances_between_neighbours_ang": [2.44, 2.44], "each_atom's_nearest_in_the_slab_ang": ["Cu 2.49, Cu 2.49, Cu 2.50, Cu 2.50", "Cu 2.46, Cu 2.46, Cu 2.46, Cu 2.46", "Cu 2.49, Cu 2.49, Cu 2.50, Cu 2.50"], "heights_over_the_clean_slab's_highest_atom_but_H_ang": [1.73, 1.6, 1.73], "largest_move_of_a_slab_atom_but_H_ang": 0.13, "bader_charge_e": -0.64, "atoms'_Hirshfeld_moments_muB": [0.7, 0.7, 0.7], "moment_of_the_cell_muB": 2.4, "work_function_eV": 4.48, "binding_within_the_cluster_lifted_off_and_frozen_eV": 4.11, "binding_of_that_frozen_cluster_to_the_slab_eV": 9.76, "distance_to_its_periodic_image_ang": 5.2, "atoms_from_its_middle_ang": ["Rh -2.44 0.00 0.04", "Rh 0.00 0.00 -0.08", "Rh 2.44 0.00 0.04"], "nearest_slab_atoms_ang": ["Cu 1.28 1.39 -1.66", "Cu -1.28 1.39 -1.66", "Cu 1.28 -1.39 -1.66", "Cu -1.28 -1.39 -1.66", "Cu 3.79 1.29 -1.62", "Cu -3.79 1.29 -1.62", "Cu 3.79 -1.29 -1.61", "Cu -3.79 -1.29 -1.61", "Cu 0.00 0.00 -3.38"]}, "heaped": {"shape": "planar", "raised_atoms": 1, "distances_between_neighbours_ang": [2.41, 2.41, 2.57], "each_atom's_nearest_in_the_slab_ang": ["Cu 2.43, Cu 2.43, Cu 2.47, Cu 2.47", "Cu 2.43, Cu 2.43, Cu 2.47, Cu 2.47", "Cu 3.87"], "heights_over_the_clean_slab's_highest_atom_but_H_ang": [1.62, 1.62, 3.66], "largest_move_of_a_slab_atom_but_H_ang": 0.14, "bader_charge_e": -0.42, "atoms'_Hirshfeld_moments_muB": [0.3, 0.3, 1.4], "moment_of_the_cell_muB": 2.2, "work_function_eV": 4.32, "binding_within_the_cluster_lifted_off_and_frozen_eV": 5.62, "binding_of_that_frozen_cluster_to_the_slab_eV": 6.28, "distance_to_its_periodic_image_ang": 7.5, "atoms_from_its_middle_ang": ["Rh -0.01 1.28 -0.68", "Rh -0.01 -1.28 -0.68", "Rh 0.03 0.00 1.36"], "nearest_slab_atoms_ang": ["Cu 1.31 -2.57 -2.26", "Cu 1.31 2.57 -2.26", "Cu -1.34 -2.57 -2.26", "Cu -1.34 2.58 -2.26", "Cu 1.38 0.00 -2.26", "Cu -1.41 0.00 -2.26", "Cu -0.02 -1.26 -3.98", "Cu -0.02 1.26 -3.98"]}}, "lone_adatom": {"binding_against_the_free_atom_eV": {"r²SCAN+rVV10": 4.1, "RPBE": 3.55, "PBEsol": 4.86}, "in_r²SCAN+rVV10": {"each_atom's_nearest_in_the_slab_ang": ["Cu 2.40, Cu 2.40, Cu 2.40, Cu 2.40"], "heights_over_the_clean_slab's_highest_atom_but_H_ang": [1.56], "largest_move_of_a_slab_atom_but_H_ang": 0.09, "bader_charge_e": -0.3, "atoms'_Hirshfeld_moments_muB": [0.0], "moment_of_the_cell_muB": 0.0, "work_function_eV": 4.45}}, "free_atom's_unpaired_electrons": {"r²SCAN+rVV10": 3.0, "RPBE": 3.0, "PBEsol": 3.0}, "bulk_metal_cohesive_energy_eV": {"r²SCAN+rVV10": 5.79, "RPBE": 4.99, "PBEsol": 6.68}, "clean_slab_in_r²SCAN+rVV10": {"work_function_eV": 4.6}, "other_runs": "Those of the lone adatom, the clean slab and the other references are in this pair's record of two atoms, and each smaller cluster's in its own.", "run_times": ["search for a cluster's structures on the learned potential PET-MAD-S v1.6.0 (83 atoms): 464 s on 8 vCPUs (AMD EPYC).", "search for a cluster's structures on the learned potential PET-OMat-S v1.0.0 (83 atoms): 450 s on 8 vCPUs (AMD EPYC).", "r²SCAN+rVV10 points of a first look at a cluster (first steps chosen on PET-MAD-S v1.6.0, corrected to them), in the DFT code, 3 runs (83 atoms): 357 to 577 s each on 8 vCPUs (Intel Xeon).", "r²SCAN+rVV10 points of a first look at a cluster (first steps chosen on PET-OMat-S v1.0.0, corrected to them), in the DFT code, 3 runs (83 atoms): 338 to 825 s each on 8 vCPUs (Intel Xeon).", "r²SCAN+rVV10 points that relax a cluster, with the search for lower states (first steps chosen on PET-OMat-S v1.0.0, corrected to them), in the DFT code (83 atoms): 535 s on 16 vCPUs (AMD EPYC).", "r²SCAN+rVV10 points that relax a cluster, with the search for lower states (first steps chosen on PET-MAD-S v1.6.0, corrected to them), in the DFT code (83 atoms): 2,996 s on 16 vCPUs (Intel Xeon).", "RPBE points that relax a cluster, with the search for lower states (first steps chosen on PET-OMat-S v1.0.0, corrected to them), in the DFT code (83 atoms): 760 s on 16 vCPUs (Intel Xeon).", "PBEsol points that relax a cluster, with the search for lower states (first steps chosen on PET-OMat-S v1.0.0, corrected to them), in the DFT code (83 atoms): 371 s on 16 vCPUs (AMD EPYC).", "r²SCAN+rVV10 single points of a cluster lifted off its slab, with the search for lower states, in the DFT code, 2 runs (3 atoms): 135 to 224 s each on 8 vCPUs (AMD EPYC).", "RPBE points that relax a cluster, with the search for lower states (first steps chosen on PET-MAD-S v1.6.0, corrected to them), in the DFT code (83 atoms): 632 s on 16 vCPUs (AMD EPYC).", "PBEsol points that relax a cluster, with the search for lower states (first steps chosen on PET-MAD-S v1.6.0, corrected to them), in the DFT code (83 atoms): 315 s on 16 vCPUs (AMD EPYC)."]}